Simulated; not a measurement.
{"series": "Wet etching by HF with HCl, with 3 further water molecules: Si–NHSiH₃, with OH or F on the centre", "what_changes": "the number of F groups on the centre", "about": "These values are gathered from the members' own records, and the series may have further members that aren't given here. A pair of members is compared in the methods that have both. The methods disagree on it if two put it in opposite orders, each by more than any stated margin, and it's otherwise too close to tell if one is within that margin. Signs are counted likewise. A percentage is null where the mean size is within the margin. Agreement between methods doesn't show that they're right.", "quantities": [{"quantity": "the free-energy barrier at 25 °C, in kJ/mol, as the largest rise from the separate reactants, their complex or an intermediate", "methods_and_checks": ["Each cluster is a free molecule, whose name gives the bond that breaks after a dash, or as atoms 1 and 2 of its SMILES, and one step's rate isn't a film's etch rate. The functionals' values are def2-TZVPD single points by PySCF 2.15.1, in SMD water unless another continuum is named, on B3LYP-D4's structures, which a learned potential proposed, and with B3LYP-D4's vibrations. Any CCSD(T) is Psi4 1.11's DLPNO, with MP2's correction to the basis limit and ωB97M-V's solvation. The separate reactants are the cluster alone, and the etchant with its waters, each at 1 mol/L but for water, which is pure. Every method's barrier is along the path whose top is the lowest found by ωB97M-V, though it may start from a minimum beside that path, and every method's highest free energy is on that same path, which needn't be the lowest by the other methods. These calculations missed their check against measurements. ωB97M-V's barriers are 13 kJ/mol (17%) off on average for molecules in water, and order 49 of 53 clearly different pairs rightly, but its differences are about as far off as the measured ones are large. Against films' etch rates it's 27 kJ/mol (30%) off for Si, Ge and their compounds, and 44 (54%) too low for metals' oxides. It orders only 24 of 35 clear pairs of films rightly, and wrongly makes nitride faster than silica in dilute HF, and Ge slower than Si in H₂O₂.", "The etchant's parts start together, and the cost of bringing them together from a dilute bath is left out."], "members": [{"member": "Si(OH)₃–NHSiH₃", "note": "Associative. Its zero leaves out the coming together of Cl⁻, H₃O⁺ and HF from a dilute bath, whose free energy is +45 kJ/mol by ωB97M-V at 1 mol/L, from three waters round each.", "ωB97M-V": 21.1, "PBE0-D3(BJ)": 27.1, "r²SCAN-D4": 21.7, "LC-ωPBE-D3(BJ)": 26.5, "ωB97M-V in C-PCM": 20.2}, {"member": "Si(OH)₂F–NHSiH₃", "note": "Associative. Its zero leaves out the coming together of Cl⁻, H₃O⁺ and HF from a dilute bath, whose free energy is +45 kJ/mol by ωB97M-V at 1 mol/L, from three waters round each.", "ωB97M-V": 29.9, "PBE0-D3(BJ)": 33.0, "r²SCAN-D4": 29.4, "LC-ωPBE-D3(BJ)": 34.1, "CCSD(T)": 32.2, "ωB97M-V in C-PCM": 29.8}, {"member": "Si(OH)F₂–NHSiH₃", "note": "Associative. Its zero leaves out the coming together of Cl⁻, H₃O⁺ and HF from a dilute bath, whose free energy is +45 kJ/mol by ωB97M-V at 1 mol/L, from three waters round each.", "ωB97M-V": 39.6, "PBE0-D3(BJ)": 47.5, "r²SCAN-D4": 41.0, "LC-ωPBE-D3(BJ)": 46.3, "CCSD(T)": 40.3, "ωB97M-V in C-PCM": 37.2}, {"member": "SiF₃–NHSiH₃", "note": "Associative. Its zero leaves out the coming together of Cl⁻, H₃O⁺ and HF from a dilute bath, whose free energy is +45 kJ/mol by ωB97M-V at 1 mol/L, from three waters round each.", "ωB97M-V": 61.7, "PBE0-D3(BJ)": 59.3, "r²SCAN-D4": 58.8, "LC-ωPBE-D3(BJ)": 65.8, "CCSD(T)": 61.4, "ωB97M-V in C-PCM": 66.7}], "agreement": {"margin": 4.0, "all methods": {"on_each_member's_sign": {"agree": 4, "disagree": 0}, "on_each_pair's_order": {"agree": 6, "disagree": 0}}, "PBE0-D3(BJ) against ωB97M-V": {"on_each_member's_sign": {"agree": 4, "disagree": 0}, "on_each_pair's_order": {"agree": 6, "disagree": 0}, "mean_difference": 3.65, "mean_absolute_difference_as_percent_of_the_mean_size": 12.7, "mean_absolute_difference_in_changes_between_members_as_percent_of_their_mean_size": 25.7}, "r²SCAN-D4 against ωB97M-V": {"on_each_member's_sign": {"agree": 4, "disagree": 0}, "on_each_pair's_order": {"agree": 6, "disagree": 0}, "mean_difference": -0.35, "mean_absolute_difference_as_percent_of_the_mean_size": 3.5, "mean_absolute_difference_in_changes_between_members_as_percent_of_their_mean_size": 10.6}, "LC-ωPBE-D3(BJ) against ωB97M-V": {"on_each_member's_sign": {"agree": 4, "disagree": 0}, "on_each_pair's_order": {"agree": 6, "disagree": 0}, "mean_difference": 5.1, "mean_absolute_difference_as_percent_of_the_mean_size": 13.4, "mean_absolute_difference_in_changes_between_members_as_percent_of_their_mean_size": 6.8}, "ωB97M-V in C-PCM against ωB97M-V": {"on_each_member's_sign": {"agree": 4, "disagree": 0}, "on_each_pair's_order": {"agree": 6, "disagree": 0}, "mean_difference": 0.4, "mean_absolute_difference_as_percent_of_the_mean_size": 5.5, "mean_absolute_difference_in_changes_between_members_as_percent_of_their_mean_size": 17.5}, "CCSD(T) against ωB97M-V": {"on_each_member's_sign": {"agree": 3, "disagree": 0}, "on_each_pair's_order": {"agree": 3, "disagree": 0}, "mean_difference": 0.9, "mean_absolute_difference_as_percent_of_the_mean_size": 2.5, "mean_absolute_difference_in_changes_between_members_as_percent_of_their_mean_size": 8.2}}}, {"quantity": "the path's highest free energy above the separate reactants at 25 °C, in kJ/mol", "methods_and_checks": ["Each cluster is a free molecule, whose name gives the bond that breaks after a dash, or as atoms 1 and 2 of its SMILES, and one step's rate isn't a film's etch rate. The functionals' values are def2-TZVPD single points by PySCF 2.15.1, in SMD water unless another continuum is named, on B3LYP-D4's structures, which a learned potential proposed, and with B3LYP-D4's vibrations. Any CCSD(T) is Psi4 1.11's DLPNO, with MP2's correction to the basis limit and ωB97M-V's solvation. The separate reactants are the cluster alone, and the etchant with its waters, each at 1 mol/L but for water, which is pure. Every method's barrier is along the path whose top is the lowest found by ωB97M-V, though it may start from a minimum beside that path, and every method's highest free energy is on that same path, which needn't be the lowest by the other methods. These calculations missed their check against measurements. ωB97M-V's barriers are 13 kJ/mol (17%) off on average for molecules in water, and order 49 of 53 clearly different pairs rightly, but its differences are about as far off as the measured ones are large. Against films' etch rates it's 27 kJ/mol (30%) off for Si, Ge and their compounds, and 44 (54%) too low for metals' oxides. It orders only 24 of 35 clear pairs of films rightly, and wrongly makes nitride faster than silica in dilute HF, and Ge slower than Si in H₂O₂.", "The etchant's parts start together, and the cost of bringing them together from a dilute bath is left out."], "members": [{"member": "Si(OH)₃–NHSiH₃", "ωB97M-V": 21.1, "PBE0-D3(BJ)": 26.4, "r²SCAN-D4": 21.7, "LC-ωPBE-D3(BJ)": 26.5, "ωB97M-V in C-PCM": 16.9}, {"member": "Si(OH)₂F–NHSiH₃", "ωB97M-V": 29.9, "PBE0-D3(BJ)": 33.0, "r²SCAN-D4": 29.4, "LC-ωPBE-D3(BJ)": 34.1, "CCSD(T)": 32.2, "ωB97M-V in C-PCM": 29.8}, {"member": "Si(OH)F₂–NHSiH₃", "ωB97M-V": 39.6, "PBE0-D3(BJ)": 47.5, "r²SCAN-D4": 41.0, "LC-ωPBE-D3(BJ)": 46.3, "CCSD(T)": 40.3, "ωB97M-V in C-PCM": 37.2}, {"member": "SiF₃–NHSiH₃", "ωB97M-V": 33.0, "PBE0-D3(BJ)": 39.5, "r²SCAN-D4": 31.5, "LC-ωPBE-D3(BJ)": 38.0, "CCSD(T)": 36.2, "ωB97M-V in C-PCM": 40.6}], "agreement": {"margin": 4.0, "all methods": {"on_each_member's_sign": {"agree": 4, "disagree": 0}, "on_each_pair's_order": {"agree": 4, "disagree": 0, "too_close_to_tell": 2}}, "PBE0-D3(BJ) against ωB97M-V": {"on_each_member's_sign": {"agree": 4, "disagree": 0}, "on_each_pair's_order": {"agree": 5, "disagree": 0, "too_close_to_tell": 1}, "mean_difference": 5.7, "mean_absolute_difference_as_percent_of_the_mean_size": 18.4, "mean_absolute_difference_in_changes_between_members_as_percent_of_their_mean_size": 26.6}, "r²SCAN-D4 against ωB97M-V": {"on_each_member's_sign": {"agree": 4, "disagree": 0}, "on_each_pair's_order": {"agree": 5, "disagree": 0, "too_close_to_tell": 1}, "mean_difference": 0.0, "mean_absolute_difference_as_percent_of_the_mean_size": 3.2, "mean_absolute_difference_in_changes_between_members_as_percent_of_their_mean_size": 16.7}, "LC-ωPBE-D3(BJ) against ωB97M-V": {"on_each_member's_sign": {"agree": 4, "disagree": 0}, "on_each_pair's_order": {"agree": 5, "disagree": 0, "too_close_to_tell": 1}, "mean_difference": 5.32, "mean_absolute_difference_as_percent_of_the_mean_size": 17.2, "mean_absolute_difference_in_changes_between_members_as_percent_of_their_mean_size": 13.5}, "ωB97M-V in C-PCM against ωB97M-V": {"on_each_member's_sign": {"agree": 4, "disagree": 0}, "on_each_pair's_order": {"agree": 4, "disagree": 0, "too_close_to_tell": 2}, "mean_difference": 0.225, "mean_absolute_difference_as_percent_of_the_mean_size": 11.6, "mean_absolute_difference_in_changes_between_members_as_percent_of_their_mean_size": 64.3}, "CCSD(T) against ωB97M-V": {"on_each_member's_sign": {"agree": 3, "disagree": 0}, "on_each_pair's_order": {"agree": 2, "disagree": 0, "too_close_to_tell": 1}, "mean_difference": 2.07, "mean_absolute_difference_as_percent_of_the_mean_size": 6.0, "mean_absolute_difference_in_changes_between_members_as_percent_of_their_mean_size": 25.8}}}]}